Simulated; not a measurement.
{"material": "Cmmm Ta₅B₆(010) on P6₃mc AlN(10-10)", "family": "metals on semiconductors and insulators", "design": {"substrate": "AlN", "film": "Ta5B6", "fit": 1}, "method": "One abrupt interface between two stoichiometric slabs in vacuum, at 0 K, with the film strained to the substrate. Indices are on the axes of each space group's standard setting. Each crystal was relaxed beforehand in r²SCAN+rVV10 in VASP. The learned potential PET-MAD ranked its faces and endings, and with D3 chose the arrangement, and but for magnetic metals and some other magnets set the film's thinning and inner displacements and each slab's far face, which DFT holds as they are. r²SCAN+rVV10 in our DFT code (PAW, 480 eV, dipole correction) relaxed up to 6 Å on each side of the interface, and the same atoms of each slab alone, for up to three pairs of endings. The values are those of the pair with the highest work of separation less the cost of its two cuts, which is the potential's less what the bare slabs gain in DFT. A further search with PET-MAD and D3 then tried Ta₅B₆(010) with further endings. Its best pair of endings was relaxed in the same way, with its next if that was within 0.5 J/m², unless the potential put them over 1.5 J/m² behind the first search's best. They're ranked against single points of the first search's leading pair on that build, whose relaxed bare substrate they use where they share it. In that ranking the cuts' costs are from the bare slabs' DFT energies. Any lead of under 0.4 J/m² then counts as a tie, as does one against a further pair that rests on the cost of a slab whose two faces are unlike. Band edges are those of the unstrained bulk crystals in HSE06, plus any spin–orbit shift, lined up by the atoms' potentials in each slab's middle, and followed to the interface along any field there.", "check_against_measurements": {"summary": "The barriers were compared with published measurements on 249 pairs, whatever face was measured and with a pair's two barriers related by its measured gap, and were 0.45 eV off for electrons and 0.53 for holes (root mean square), with the largest misses on wide gaps. Their differences between two substrates under one metal beat predicting none, though for electrons only narrowly without the gaps of over 5 eV, but those between two metals on one substrate didn't: they were 0.44 eV off against 0.38, though 70% of those measured at 0.2 eV or more had the right sign. The works were compared with those of 62 pairs, mostly from liquid drops on ceramics or glass and then raised by 28% (the median by which the solid metals' calculated surface energies exceed their liquids' measured surface tensions), and were 0.76 J/m² too high on average, most of all on nitrides, SiC and diamond, and their differences were worse than predicting none (1.04 against 0.54 J/m²). The dipole is unchecked. Where two metals' barriers were calculated to differ by 0.65 eV or more, the measured difference was typically a third of that, so a ranking of metals is the calculation's, and may not hold in real contacts. The 25 electron barriers that were calculated at 0.6 eV or less, with 1.5 eV or more for holes, were 0.5 eV too low on average. About a fifth of the library was added after this comparison: most of its magnets, ordered alloys and semimetals, every crystal of over 24 atoms, and those with Pr, Nd or a noble gas. Eleven electron barriers with those metals, seven of them Cr's, were then 0.77 eV off, or 0.43 without Cr on BN, which was 2.2 eV too low. Three more were stopped unfinished.", "properties": {"electron barrier": {"bar": "missed, with an error in a change of substrate of 0.63 eV, against a bar of 0.40 and 1.31 for predicting no change", "least_change_taken_as_resolved": "0.65 eV"}, "hole barrier": {"bar": "missed, with an error in a change of substrate of 0.80 eV, against a bar of 0.40 and 1.71 for predicting no change", "least_change_taken_as_resolved": "0.8 eV"}}, "failed": {"a barrier's change between two metals on one substrate": "an error of 0.44 eV, against a bar of 0.40 and 0.38 for predicting no change", "work of separation": "an error in a change of 1.04 J/m², against a bar of 0.45 and 0.54 for predicting no change"}}, "known_limit": "Against measurements of liquid metals on crystals with a gap, this method's works of separation did worse than predicting no change. They are those of ideal, clean faces, and can be many times the measured ones, above all on diamond, SiC and nitrides.", "warnings": ["Nothing tests how far the two crystals would react in time, or whether this interface could be grown. Other faces, endings or oxygen contents can give very different values."], "caution": "Some of these results are doubtful; see the notes after them.", "substrate": {"formula": "AlN", "space_group": "P6_3mc", "lattice_lengths_A": [3.102, 3.102, 4.972], "face": "(10-10)", "cells_in_the_ending": 1, "outer_planes_before_relaxing": "AlN, AlN at 0.9 Å, AlN at 2.7 Å", "on_the_relaxed_bare_face": "each element's outermost atom lies at a depth of 0.0 Å for N and 0.2 Å for Al", "hse06_gap_eV": 5.64, "r2scan_rvv10_gap_without_spin_orbit_coupling_eV": 4.88, "spin_orbit_coupling_included": false, "bare_ionisation_energy_eV": 6.85, "bare_electron_affinity_eV": 1.21}, "film": {"formula": "Ta5B6", "space_group": "Cmmm", "lattice_lengths_A": [3.14, 22.601, 3.281], "face": "(010)", "cells_in_the_ending": 1, "outer_planes_before_relaxing": "B, Ta at 0.9 Å, B at 1.8 Å, B at 2.8 Å", "on_the_relaxed_bare_face": "each element's outermost atom lies at a depth of 0.0 Å for B and 0.7 Å for Ta", "note": "The lattice lengths are the unstrained crystal's, and the bare levels the strained film's.", "bare_work_function_eV": 5.38}, "fit": "3 cells of Ta₅B₆(010) on 2 of AlN(10-10), with [100] along [1-210], in 30.8 Å² and 122 atoms; the film is strained by +1.0% and −1.2% in the plane and +0.2% along its normal", "values": {"electron_barrier_eV": 2.14, "hole_barrier_eV": 3.5, "work_of_separation_J_per_m2": 3.03, "shortest_distance_across_A": 1.57, "interface_dipole_eV": null}, "standard_errors": {"work_of_separation_J_per_m2": 0.06, "electron_barrier_eV": 0.28, "hole_barrier_eV": 0.28, "interface_dipole_eV": null, "shortest_distance_across_A": 0.28}, "definitions": {"electron_barrier_eV": "The substrate's conduction edge less the Fermi level.", "hole_barrier_eV": "The Fermi level less the substrate's valence edge.", "work_of_separation_J_per_m2": "The energy to part the interface into two relaxed slabs, with the film still strained.", "shortest_distance_across_A": "The shortest distance between an atom of the substrate and one of the film.", "interface_dipole_eV": "How far joining raises the film's levels against the substrate's, from where a common vacuum level puts them.", "standard_errors": "Rough allowances for tied endings, a field in a slab, charge in r²SCAN's bands or a semimetal's gap on the k-mesh. They aren't statistical, and leave out the method's own error."}, "search": ["the learned potential PET-MAD, with D3's dispersion, relaxed 30 placings of 3 pairs of endings in its first search and 32 more in its further one, and has a work of separation of 3.08 J/m² for the reported placing", "AlN ends, before relaxing and in one cell of its face, in AlN, AlN at 0.9 Å, AlN at 2.7 Å", "Ta₅B₆ ends, before relaxing and in one cell of its face, in B, Ta at 0.9 Å, B at 1.8 Å, B at 2.8 Å"], "other_endings": null, "bonding": "shortest distance across 1.57 Å (B–N, the film's atom first); contacts within 1.17 times their covalent radii and 0.7 Å of both atoms' shortest: B–N 6.5 per nm² at 1.57–1.60 Å, B–Al 6.5 per nm² at 2.02–2.18 Å", "structure": {"cell_A": [[3.102, 0.0, 0.0], [0.0, 9.944, 0.0], [0.0, 0.0, 53.76]], "symbols": "Al N Al N Al N Al N Al N Al N Al N Al N Al N Al N Al N Al N Al N Al N Al N Al N Al N Al N Al N Al N Al N Al N Al N Al N Al N Al N Al N Al N B Ta Ta B B Ta Ta B B Ta B B Ta Ta B B Ta Ta B B Ta B B Ta Ta B B Ta Ta B B Ta B B Ta Ta B B Ta Ta B B Ta B B Ta Ta B B Ta Ta B B Ta B B Ta Ta B B Ta Ta B B Ta B", "substrate_atoms": 56, "positions_from_the_learned_potential_A": [[3.1, 4.84, 7.1], [3.1, 3.09, 6.9], [1.55, 2.5, 7.67], [1.55, 0.6, 7.73], [1.55, 4.95, 9.58], [1.55, 3.06, 9.54], [3.1, 2.49, 10.42], [3.1, 0.59, 10.43], [3.1, 4.96, 12.22], [3.1, 3.07, 12.22], [1.55, 2.48, 13.12], [1.55, 0.58, 13.12], [1.55, 4.96, 14.91], [1.55, 3.07, 14.91], [0.0, 2.48, 15.8], [0.0, 0.58, 15.8], [3.1, 4.96, 17.59], [3.1, 3.07, 17.59], [1.55, 2.48, 18.49], [1.55, 0.58, 18.49], [1.55, 4.96, 20.28], [1.55, 3.07, 20.27], [0.0, 2.49, 21.14], [0.0, 0.6, 21.19], [0.0, 4.98, 23.02], [0.0, 3.06, 22.94], [1.55, 2.45, 23.83], [1.55, 0.48, 23.93], [3.1, 9.81, 7.1], [3.1, 8.06, 6.9], [1.55, 7.48, 7.67], [1.55, 5.58, 7.73], [1.55, 9.92, 9.58], [1.55, 8.04, 9.54], [3.1, 7.46, 10.42], [3.1, 5.56, 10.43], [3.1, 9.94, 12.22], [3.1, 8.04, 12.22], [1.55, 7.45, 13.12], [1.55, 5.55, 13.12], [1.55, 9.94, 14.91], [1.55, 8.04, 14.91], [0.0, 7.45, 15.8], [0.0, 5.55, 15.8], [3.1, 9.94, 17.59], [3.1, 8.04, 17.59], [1.55, 7.45, 18.49], [1.55, 5.55, 18.49], [1.55, 9.94, 20.27], [1.55, 8.04, 20.28], [0.0, 7.43, 21.13], [0.0, 5.54, 21.22], [0.0, 9.92, 22.94], [0.0, 8.07, 22.91], [1.56, 7.6, 23.82], [1.55, 5.67, 23.92], [3.1, 9.59, 46.86], [1.55, 1.3, 46.47], [3.09, 9.59, 44.57], [1.54, 1.3, 43.89], [3.09, 1.3, 42.82], [1.54, 9.59, 42.09], [3.09, 1.31, 40.29], [1.54, 9.59, 39.57], [3.09, 9.59, 38.6], [1.54, 1.31, 37.7], [3.09, 9.59, 36.8], [1.54, 9.59, 35.83], [3.09, 1.31, 35.11], [1.54, 9.59, 33.3], [3.09, 1.31, 32.56], [1.54, 1.31, 31.51], [3.09, 9.59, 30.78], [1.54, 1.26, 28.99], [3.09, 9.59, 28.15], [1.54, 9.64, 27.12], [3.09, 1.39, 26.48], [1.55, 9.66, 25.31], [3.1, 6.27, 46.86], [1.55, 7.93, 46.47], [3.09, 6.27, 44.57], [1.54, 7.93, 43.89], [3.09, 7.93, 42.82], [1.54, 6.28, 42.09], [3.09, 7.93, 40.29], [1.54, 6.28, 39.57], [3.09, 6.28, 38.6], [1.54, 7.93, 37.7], [3.09, 6.28, 36.8], [1.54, 6.28, 35.83], [3.09, 7.93, 35.11], [1.54, 6.28, 33.3], [3.09, 7.93, 32.56], [1.54, 7.93, 31.51], [3.09, 6.28, 30.78], [1.54, 7.94, 28.89], [3.09, 6.28, 28.18], [1.54, 6.23, 27.17], [3.09, 7.93, 26.33], [1.54, 6.12, 25.41], [3.1, 2.96, 46.86], [1.55, 4.62, 46.47], [3.09, 2.96, 44.57], [1.54, 4.62, 43.89], [3.09, 4.62, 42.82], [1.54, 2.96, 42.09], [3.09, 4.62, 40.29], [1.54, 2.96, 39.57], [3.09, 2.96, 38.6], [1.54, 4.62, 37.7], [3.09, 2.96, 36.8], [1.54, 2.96, 35.83], [3.09, 4.62, 35.11], [1.54, 2.96, 33.3], [3.09, 4.62, 32.56], [1.54, 4.62, 31.51], [3.09, 2.96, 30.78], [1.54, 4.66, 29.0], [3.09, 2.96, 28.36], [1.54, 2.96, 27.43], [3.09, 4.54, 26.49], [1.54, 2.99, 25.79]], "relaxed_positions_A": [[3.1, 4.84, 7.1], [3.1, 3.09, 6.9], [1.55, 2.5, 7.67], [1.55, 0.6, 7.73], [1.55, 4.95, 9.58], [1.55, 3.06, 9.54], [3.1, 2.49, 10.42], [3.1, 0.59, 10.43], [3.1, 4.96, 12.22], [3.1, 3.07, 12.22], [1.55, 2.48, 13.12], [1.55, 0.58, 13.12], [1.55, 4.96, 14.91], [1.55, 3.07, 14.91], [0.0, 2.48, 15.8], [0.0, 0.58, 15.8], [3.1, 4.96, 17.59], [3.1, 3.07, 17.59], [1.55, 2.48, 18.49], [1.55, 0.58, 18.49], [1.55, 4.96, 20.3], [1.55, 3.07, 20.27], [-0.0, 2.5, 21.16], [-0.0, 0.6, 21.19], [-0.0, 4.99, 23.05], [-0.0, 3.07, 22.94], [1.55, 2.46, 23.85], [1.55, 0.48, 23.93], [3.1, 9.81, 7.1], [3.1, 8.06, 6.9], [1.55, 7.48, 7.67], [1.55, 5.58, 7.73], [1.55, 9.92, 9.58], [1.55, 8.04, 9.54], [3.1, 7.46, 10.42], [3.1, 5.56, 10.43], [3.1, 9.94, 12.22], [3.1, 8.04, 12.22], [1.55, 7.45, 13.12], [1.55, 5.55, 13.12], [1.55, 9.94, 14.91], [1.55, 8.04, 14.91], [0.0, 7.45, 15.8], [0.0, 5.55, 15.8], [3.1, 9.94, 17.59], [3.1, 8.04, 17.59], [1.55, 7.45, 18.49], [1.55, 5.55, 18.49], [1.55, 9.94, 20.29], [1.55, 8.04, 20.27], [-0.0, 7.44, 21.16], [-0.0, 5.54, 21.22], [-0.0, 9.92, 22.97], [-0.0, 8.07, 22.9], [1.55, 7.61, 23.86], [1.55, 5.67, 23.93], [3.1, 9.58, 46.93], [1.55, 1.29, 46.55], [3.1, 9.58, 44.65], [1.55, 1.29, 43.96], [3.1, 1.29, 42.89], [1.55, 9.58, 42.17], [3.1, 1.3, 40.36], [1.55, 9.58, 39.64], [3.1, 9.58, 38.67], [1.55, 1.3, 37.77], [3.1, 9.58, 36.87], [1.55, 9.58, 35.9], [3.1, 1.3, 35.18], [1.55, 9.58, 33.37], [3.1, 1.3, 32.64], [1.55, 1.3, 31.59], [3.1, 9.58, 30.85], [1.55, 1.26, 29.06], [3.1, 9.58, 28.23], [1.55, 9.6, 27.22], [3.1, 1.35, 26.54], [1.55, 9.69, 25.36], [3.1, 6.26, 46.93], [1.55, 7.92, 46.55], [3.1, 6.26, 44.65], [1.55, 7.92, 43.96], [3.1, 7.92, 42.89], [1.55, 6.27, 42.17], [3.1, 7.93, 40.36], [1.55, 6.27, 39.64], [3.1, 6.27, 38.67], [1.55, 7.93, 37.77], [3.1, 6.27, 36.87], [1.55, 6.27, 35.9], [3.1, 7.93, 35.18], [1.55, 6.27, 33.37], [3.1, 7.93, 32.64], [1.55, 7.93, 31.59], [3.1, 6.27, 30.85], [1.55, 7.93, 29.0], [3.1, 6.27, 28.25], [1.55, 6.26, 27.24], [3.1, 7.93, 26.38], [1.55, 6.1, 25.44], [3.1, 2.95, 46.93], [1.55, 4.61, 46.55], [3.1, 2.95, 44.65], [1.55, 4.61, 43.96], [3.1, 4.61, 42.89], [1.55, 2.95, 42.17], [3.1, 4.61, 40.36], [1.55, 2.95, 39.64], [3.1, 2.95, 38.67], [1.55, 4.61, 37.77], [3.1, 2.95, 36.87], [1.55, 2.95, 35.9], [3.1, 4.61, 35.18], [1.55, 2.95, 33.37], [3.1, 4.61, 32.64], [1.55, 4.61, 31.59], [3.1, 2.95, 30.85], [1.55, 4.64, 29.06], [3.1, 2.95, 28.41], [1.55, 2.95, 27.45], [3.1, 4.56, 26.55], [1.55, 2.97, 25.81]], "largest_force_eV_per_A": 0.042}, "notes_on_the_results": {"warnings": ["Another arrangement ties with the reported one, so its values could have come first."], "why_null": "Values of interface_dipole_eV and other_endings that aren't known to be sound are left out."}, "run_times": ["structure search with the learned potential PET-MAD and D3 (122 atoms): 231 s on 16 vCPUs (AMD EPYC).", "r²SCAN+rVV10 potentials and edges of a bulk crystal in our DFT code (4 atoms): 4 s on 16 vCPUs (AMD EPYC).", "HSE06 band edges of a bulk crystal in our DFT code (4 atoms): 8 s on 16 vCPUs (Intel Xeon).", "r²SCAN+rVV10 relaxation of a slab in our DFT code, 7 runs (56 to 122 atoms): 42 to 454 s each on 16 vCPUs (AMD EPYC, Intel Xeon).", "r²SCAN+rVV10 single point of a slab in our DFT code, 7 runs (56 to 122 atoms): 27 to 317 s each on 16 vCPUs (AMD EPYC, Intel Xeon).", "structure search with the learned potential PET-MAD and D3 (122 atoms): 267 s on 16 vCPUs (AMD EPYC).", "r²SCAN+rVV10 single point of a slab in our DFT code, 6 runs (66 to 122 atoms): 124 to 321 s each on 16 vCPUs (AMD EPYC, Intel Xeon).", "r²SCAN+rVV10 single point of a slab in our DFT code (56 atoms): 138 s on 8 vCPUs (Intel Xeon).", "potentials and band edges of a bulk crystal in our DFT code, in r²SCAN+rVV10 (4 atoms): 5 s on 16 vCPUs (Intel Xeon).", "r²SCAN+rVV10 relaxation of a slab in our DFT code, 2 runs (122 atoms): 235 to 241 s each on 16 vCPUs (AMD EPYC).", "r²SCAN+rVV10 relaxation of a slab in our DFT code, 2 runs (66 atoms): 164 to 187 s each on 8 vCPUs (AMD EPYC).", "energies of bare slabs, with their faces cut and relaxed, in the learned potential PET-MAD with D3, 2 runs (66 atoms): 18 to 21 s each on 4 vCPUs (AMD EPYC).", "HSE06 band edges of AlN, at listed points and over the zone, in our DFT code (4 atoms): 10 s on 16 vCPUs (AMD EPYC)."]}